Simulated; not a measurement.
{"series": "Pairs of Li on a site of Al with a defect on a site of Al in wurtzite AlN, at the charge -3", "what_changes": "the partner", "about": "These values are gathered from the members' own records, and the series may have further members that aren't given here. A pair of members is compared in the methods that have both. The methods disagree on it if two put it in opposite orders, each by more than any stated margin, and it's otherwise too close to tell if one is within that margin. Signs are counted likewise. A percentage is null where the mean size is within the margin. Agreement between methods doesn't show that they're right.", "quantities": [{"quantity": "the relaxation volume with the Fermi level tied to the valence band's edge, in Å³", "methods_and_checks": ["Plane-wave PAW DFT, from supercells' stresses, with each method on its own lattice. Against measurements, and as a share of their mean size, HSE06 missed the volumes of 12 dopants in Si, Ge, GaAs and diamond by 20% on average, the pressure shifts of 16 levels in Si, Ge, GaAs and InP by 19%, and the traceless dipoles of 6 defects in Si and diamond by 26%, with every clear sign right. Most of those levels' shifts are largely the band's own. No other host was checked, and so no oxide or nitride."], "members": [{"member": "Ca on a site of Al", "note": "In the search this pair lay above its separated parts at every Fermi level, so it isn't bound, and would last only while they can't move.", "HSE06": 16.2, "DD-r²SCAN": 16.2, "r²SCAN": 15.9}, {"member": "Li on a site of Al", "note": "In the search this pair lay above its separated parts at every Fermi level, so it isn't bound, and would last only while they can't move.", "HSE06": 8.2, "DD-r²SCAN": 8.2, "r²SCAN": 7.8}], "agreement": {"margin": 0.7, "all methods": {"on_each_member's_sign": {"agree": 2, "disagree": 0}, "on_each_pair's_order": {"agree": 1, "disagree": 0}}, "DD-r²SCAN against HSE06": {"on_each_member's_sign": {"agree": 2, "disagree": 0}, "on_each_pair's_order": {"agree": 1, "disagree": 0}, "mean_difference": 0.0, "mean_absolute_difference_as_percent_of_the_mean_size": 0.0, "mean_absolute_difference_in_changes_between_members_as_percent_of_their_mean_size": 0.0}, "r²SCAN against HSE06": {"on_each_member's_sign": {"agree": 2, "disagree": 0}, "on_each_pair's_order": {"agree": 1, "disagree": 0}, "mean_difference": -0.35, "mean_absolute_difference_as_percent_of_the_mean_size": 2.9, "mean_absolute_difference_in_changes_between_members_as_percent_of_their_mean_size": 1.3}}}]}